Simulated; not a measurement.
{"guest": "N", "face": "RhAl(110)", "about": "N on the face and between the atoms under it. That bears on whether it gathers at the face of a growing film of RhAl, or is buried in it. The face was cut from the crystal with a = 2.99 Å, with Al and Rh outermost.", "coverage": "8 N atoms in the cell, or 10.6 on each nm²", "method": "Plane-wave PAW DFT in VASP 6.6.1, with its usual datasets at 450 eV. rev-vdW-DF2 made the structures, from the proposals of the learned potential PET-MAD. RPBE, BEEF-vdW and r²SCAN+rVV10 are single points on those, with all lengths scaled to each one's own lattice. The face is an ideal one, in a small cell with no other defect, and energies are electronic unless they say otherwise. The slab is Al36Rh36, 10.7 Å thick with its lowest 24 atoms held, in a cell of 0.76 nm² by 24.1 Å. Its k-mesh is 3×3 for structures and 4×4 shifted for energies, which are extrapolated from a Gaussian smearing of 0.2 eV, and have a dipole correction. The slab's runs have no spin, and each state was tested for a magnet from one start in rev-vdW-DF2. Against rev-vdW-DF2's, lengths are +1.1% in RPBE, +0.7% in BEEF-vdW, -0.5% in r²SCAN+rVV10. A depth is measured from the surface that a ball of radius 4 Å traces as it rolls over the film's nuclei. An atom is on the face where that is negative, shallow down to 2.15 Å, and deep from there to 4.3 Å.", "search": "PET-MAD relaxed 64 layers on the lone atom's sites, and DFT 3 of them.", "outcome": "No layer was found that both stays on the face as separate atoms and leaves the film's atoms on their sites, so no guest was taken under. In rev-vdW-DF2 the starts ended 3 with one of the film's atoms moved by over 1.5 Å. In the lowest, the guests' depths are -3.2, -2.1, -1.2, -1.1, -0.7, -0.6, -0.5 and -0.4 Å, and a film atom has moved by 1.6 Å.", "run_times": ["rev-vdW-DF2 single points on a crystal at several volumes in VASP (2 atoms): 419 s on 16 vCPUs (AMD EPYC).", "RPBE single points on a crystal at several volumes in VASP (2 atoms): 27 s on 16 vCPUs (AMD EPYC).", "BEEF-vdW single points on a crystal at several volumes in VASP (2 atoms): 402 s on 16 vCPUs (AMD EPYC).", "r²SCAN+rVV10 single points on a crystal at several volumes in VASP (2 atoms): 111 s on 16 vCPUs (AMD EPYC).", "a search with the learned potential PET-MAD, 2 runs (72 to 80 atoms): 47 to 341 s each on 16 vCPUs (AMD EPYC).", "rev-vdW-DF2 relaxation of a slab in VASP, with the learned potential PET-MAD choosing the steps, 5 runs (72 to 80 atoms): 937 to 1,475 s each on 16 vCPUs (AMD EPYC, Intel Xeon).", "rev-vdW-DF2 single point on a slab in VASP, with Bader's charges by critic2 (72 atoms): 408 s on 16 vCPUs (AMD EPYC).", "RPBE, BEEF-vdW and r²SCAN+rVV10 single points on a slab in VASP (72 atoms): 3,312 s on 16 vCPUs (AMD EPYC).", "rev-vdW-DF2 test for spin in VASP (72 atoms): 9,857 s on 16 vCPUs (AMD EPYC).", "rev-vdW-DF2 relaxation of a molecule, and its single points in four functionals, in VASP, 2 runs (2 to 4 atoms): 132 to 197 s each on 16 vCPUs (AMD EPYC, Intel Xeon)."]}